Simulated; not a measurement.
{"formula": "Mn6Ga5", "space_group": "C2/m", "property": "magnetic ground state among collinear orders", "method": {"name": "r²SCAN", "program": "dft", "known_error": "On metals of V to Ni other than oxides and halides in our tests, it told rightly whether a magnet has a net moment or is an antiferromagnet in 82 of 96, made strong magnets' net moments 14% too large on average, and gave moments to 13 of 22 that have no magnetic order. Its competing phases and elements may have used any of our builds. Put on one zero, their energies agreed within 0.13 meV per atom in nine of ten, but about one magnetic run in fifty ended in another state."}, "notes": ["The moments are spins alone, and a site's is that within a sphere whose radius is about 0.4 of its atom's shortest bond.", "A label such as Mn1 counts that element's sites, in the structure's order.", "Moments that are too large can reverse the polarisation's sign, as they do in iron.", "In our tests r²SCAN made most magnetic metals' net moments too large, a few by over half. A weak moment can be several times too large, and even a large one may not be real.", "r²SCAN's large moments on Mn made several metals' volumes over 5% too large in our tests."], "caution": "Some of these results are doubtful; see the notes after them.", "structure": {"cell": {"a": 10.515, "b": 8.22, "c": 7.983, "beta": 109.29}, "sites": [["Mn", "4e", 0.25, 0.25, 0], ["Mn", "4g", 0, 0.2176, 0], ["Mn", "4i", 0.1031, 0, 0.8072], ["Mn", "4i", 0.3718, 0, 0.4895], ["Mn", "8j", 0.2127, 0.2732, 0.326], ["Ga", "4i", 0.1206, 0, 0.4768], ["Ga", "4i", 0.1811, 0, 0.1566], ["Ga", "4i", 0.3705, 0, 0.9229], ["Ga", "8j", 0.0453, 0.2988, 0.7044]], "relaxed_in": "r²SCAN", "starting_structure": "a guess, made by putting other elements into another crystal's structure, and relaxing or resizing it with learned potentials"}, "values": {"magnetic_order": "ferrimagnetic", "kind_of_order_is_decided_in_this_method": true, "net_moment_μB_per_formula_unit": 6.21, "magnetisation_T": 0.44, "site_moments_μB": {"Mn1": 3.31, "Mn2": 3.35, "Mn3": [3.43, -3.62], "Mn4": [3.29, -3.39], "Mn5": [3.52, -3.64], "Ga2": [-0.03, -0.11], "Ga3": [-0.04, -0.11], "Ga4": [0.01, -0.08]}, "spin_polarisation_at_fermi_level_percent": -12, "list_of_orders": [{"order": "the ground state's order (spins opposed in all of the Mn5–Mn5 pairs at 2.65 Å, none of the Mn1–Mn2 pairs at 2.67 Å, half of the Mn1–Mn5 pairs at 2.72 Å, all of the Mn4–Mn5 pairs at 2.76 Å and none at 2.80 Å)", "energy_meV_per_magnetic_atom": -24}, {"order": "spins opposed in all of the Mn5–Mn5 pairs at 2.65 Å, none of the Mn1–Mn2 pairs at 2.67 Å, none of the Mn1–Mn5 pairs at 2.72 Å, all of the Mn4–Mn5 pairs at 2.76 Å and none at 2.80 Å", "energy_meV_per_magnetic_atom": -14.4}, {"order": "spins opposed in all of the Mn5–Mn5 pairs at 2.65 Å, none of the Mn1–Mn2 pairs at 2.67 Å, half of the Mn1–Mn5 pairs at 2.72 Å, none of the Mn4–Mn5 pairs at 2.76 Å and all at 2.80 Å", "energy_meV_per_magnetic_atom": -12.9}, {"order": "parallel spins", "energy_meV_per_magnetic_atom": 0}]}, "measured": ["Measured on Mn1.2Ga (alloy, L10, P4/mmm): saturation magnetisation 0.78 T (polycrystal, melt-spun and annealed ribbon)."], "ground_state": {"method": "r²SCAN", "program": "dft", "energy_above_hull_meV_per_atom": 56}, "notes_on_the_results": {"notes": ["By their coarse meshes of k-points, the list's energies can be several meV off.", "The polarisation is averaged over about 0.1 eV, and is negative since it favours the minority spin.", "Another structure of this formula, one built by analogy with a form of V₆Ga₅, in space group P6_3/mmc, lies 19 meV per atom below the crystal.", "Spins are opposed in all of the Mn4–Mn4 pairs at 2.65 Å and in all of the Mn5–Mn5 pairs at 2.65 Å.", "This is the lowest state found from 77 collinear starts. The list's distances and energies, per Mn, are from rougher runs with fewer k-points, on the structure relaxed from parallel spins. With the two compared states relaxed and with the full k-points, this state lies 46 meV per Mn below parallel spins. The list leaves out further states, from −11.2 up.", "By our own fit to the orders' energies, the couplings compete. So a non-collinear order, which this search leaves out, is likely to be lower.", "In its magnetic order, a distortion shifts atoms by up to 0.09 Å, which is averaged out in the structure that is given."]}}